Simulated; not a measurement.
{"property": "local vibrational modes of a defect", "host": "α-quartz SiO₂", "formula": "SiO2", "defect": "N on a site of O paired with Zr on a site of Si", "symbol": "N_O–Zr_Si", "charge": "+1", "space_group_of_the_host": "P3_221", "series": ["Local modes of N on a site of O paired with another defect, in α-quartz SiO₂", "Local modes of N_O–Zr_Si in α-quartz SiO₂, by charge", "Local modes of N_O–Zr_Si(+1) across hosts"], "method": "Every value is calculated by DFT, and not measured, in the plane-wave PAW program VASP 6.6.1, and is in the meta-GGA r²SCAN unless it's under another method's name. The cell has 72 sites, on the lattice of r²SCAN in our DFT code, with one mean-value k-point, a cutoff of 500 eV and the PAW files N_GW_new, O_GW_new, Si and Zr_sv_GW. Its charge has a uniform background, and its forces no correction for that. Each run began with a rough one in PBEsol, from neutral atoms, whose mismatch in charge can set off a BRMIX warning there. The form and spin that it starts from were the lowest at this charge in HSE06, in a search of many sites, shapes and spins in our DFT code, on an earlier build, in which this charge is stable for some Fermi levels. That leaves out states whose carrier spreads into the host's bands. Such a search misses a lower form in about 4% of cases. r²SCAN relaxed that start, and moved the light atom (N#1) by ±0.02 Å along three axes. The other force constants began as the perfect supercell's in r²SCAN, with guessed springs for new bonds. Those that a local mode needs were then calculated, by further moves along it, until at least 95% of it lay along calculated moves. That analysis is by our own code. To compare methods, the screened hybrid HSE06 and the GGAs PBEsol and RPBE were each set to relax the defect in that cell, and to move one light atom there along its stiffest axis. All keep that one lattice. Each method's own would change its values. There is no dispersion term, spin–orbit coupling, temperature or zero-point expansion of the lattice.", "lab_check": "For modes of heavier atoms, r²SCAN passed a check against 45 measured lines in semiconductors, with none in an oxide. It found no mode for one. Its harmonic values of the rest were 2.0% off on average and 9% at worst, and its changes between defects in one host were 8% off, with the right sign in 269 of the 270 that were over 3%. HSE06 was about 2% off, and PBEsol and RPBE 3 to 4% too low. Over both H and heavier atoms, 45 isotope shifts were 4.6% off. Most of the measured lines were read in abstracts, reviews and tables, and no mode in a gap of the host's bands was among them.", "known_error": "In 95 defects in oxides, nitrides and other crystals with wide gaps, a cell of about twice this size changed local modes by 0.5% on average and 2.6% at most, but for one that relaxed otherwise. A 2×2×2 k-mesh changed those of about 120 defects by 0.2% on average and 3% at most. Harder PAW files at 950 eV changed 115 defects' modes by 0.5% on average and 7% at most. Moving every atom changed three defects' by at most 0.2%. A mode near a band's edge can count as local in one cell and not in another, and one can be missed if it's weakly localised, above all in a gap, or if it lies mostly on a displaced neighbour. Under 1,000 cm⁻¹ HSE06's values, which come from its forces, are now and then rough. ", "definitions": "A local mode here lies outside the perfect crystal's phonon bands (over 1% above their top, or in a gap and 2.5% clear of them), and has at least 30% of its kinetic energy on the light atoms and their neighbours. The defect's other atoms may have modes of their own, which are given apart, and only where they were calculated and lie over 2% above the bands. The point group is that of the atoms within about 3 Å of the defect, to 0.05 Å. Modes that it makes degenerate are given as one, at their mean, since the cell's shape and its k-points can split them, and can lower the point group too. Wavenumbers are harmonic unless they're called anharmonic, and are for each element's commonest isotope. Whether a mode shows in infrared absorption or Raman scattering isn't calculated. A light atom's force constants and own wavenumbers are with every other atom held, along its three principal axes, and aren't lines of a spectrum. Its quartiles are those of the wavenumbers among which its kinetic energy along that axis is shared once all atoms move. Inside the host's bands these are rough, since they rest mostly on the perfect crystal's force constants, and are no sharp lines. A small v is a vacancy.", "notes": ["In the search r²SCAN preferred a somewhat different structure, so in r²SCAN this one may be metastable."], "structure_in_r²SCAN": {"shape": "One N lies 0.71 Å from a 2-fold site of O, with 1 O at 1.47 Å, 1 Si at 1.72 Å and 1 Zr at 2.06 Å. One Zr lies between the sites, with 6 O at 1.90 to 2.73 Å and 1 N at 2.06 Å. A 4-fold site of Si is empty, 1.68 Å from the N and 1.60 Å from the Zr. Those two atoms are 2.06 Å apart.", "point_group": "C1", "atoms_Å": {"N#1": "0.000 0.000 0.000", "O#2": "-0.219 -1.301 0.640", "Si#3": "-0.784 0.675 -1.369", "Zr#4": "1.920 -0.254 -0.699", "O#5": "1.504 -2.040 -1.340", "O#6": "0.629 1.247 -2.155"}, "largest_force_left_eV/Å": 0.009}, "electrons_in_r²SCAN": {"net_spin_μB": 0, "least_gap_within_one_spin_at_the_k_point_eV": 4.01, "energies_of_other_net_spins_above_it_unrelaxed_eV": {"2 μB": 3.65}}, "top_of_the_host's_phonon_bands_in_r²SCAN": "1226 cm⁻¹, from the force constants of a perfect cell of 144 sites. Those lack the long-range field of the longest longitudinal optical waves, which may lie higher, or in a gap. Without that field a gap among the optical bands can also close, and a mode in it then isn't listed.", "local_modes": "In r²SCAN none was found about N#1, whose motion is shared among the host's own modes, or only weakly localised.", "light_atoms_in_r²SCAN": [{"atom": "N#1", "neighbours_Å": {"O#2": 1.467, "Si#3": 1.717, "Zr#4": 2.059}, "principal_axes": [{"axis": "0.07 -0.68 0.73", "force_constant_eV/Å²": 39.3, "own_wavenumber_cm⁻¹": 873, "quartiles_cm⁻¹": [540, 1020, 1040]}, {"axis": "-1.00 -0.06 0.04", "force_constant_eV/Å²": 24.2, "own_wavenumber_cm⁻¹": 685, "quartiles_cm⁻¹": [670, 720, 740]}, {"axis": "-0.02 0.73 0.68", "force_constant_eV/Å²": 8.33, "own_wavenumber_cm⁻¹": 402, "quartiles_cm⁻¹": [270, 380, 460]}]}], "own_wavenumber_of_N#1_along_its_stiffest_axis": {"by_method_cm⁻¹": {"r²SCAN": 873, "HSE06": 927, "PBEsol": 880, "RPBE": 835}, "methods'_range_as_%_of_their_mean": 10.5}, "bonds_by_method_Å": {"N#1–O#2": {"r²SCAN": 1.467, "HSE06": 1.437, "PBEsol": 1.446, "RPBE": 1.48}}, "host_crystal": {"primitive_cell_Å": ["4.9192 0.0000 0.0000", "-2.4596 4.2602 0.0000", "0.0000 0.0000 5.4160"], "supercell_matrices": {"72 sites": [[-1, -2, -1], [1, 2, -1], [2, 0, -1]]}}, "run_times": ["r²SCAN relaxation, force constants and local modes, in VASP, in the small cell (72 atoms): 3,035 s on 16 vCPUs (AMD EPYC).", "HSE06 relaxation and displacements, in VASP, in the small cell (72 atoms): 5,747 s on 16 vCPUs (AMD EPYC).", "PBEsol relaxation and displacements, in VASP, in the small cell (72 atoms): 413 s on 16 vCPUs (AMD EPYC).", "RPBE relaxation and displacements, in VASP, in the small cell (72 atoms): 657 s on 16 vCPUs (AMD EPYC).", "r²SCAN single point at another spin, in VASP, in the small cell (72 atoms): 133 s on 16 vCPUs (AMD EPYC)."]}